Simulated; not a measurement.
{"series": "Re in place of Cu at the dislocations of Cu", "what_changes": "the dislocation", "about": "These values are gathered from the members' own records, and the series may have further members that aren't given here. A pair of members is compared in the methods that have both. The methods disagree on it if two put it in opposite orders, each by more than any stated margin, and it's otherwise too close to tell if one is within that margin. Signs are counted likewise. A percentage is null where the mean size is within the margin. Agreement between methods doesn't show that they're right.", "quantities": [{"quantity": "the binding energy at the best place found, in eV (positive for attraction)", "methods_and_checks": ["Plane-wave PAW DFT, on periodic arrays of dislocations 1 to 4 nm apart. PBEsol relaxed the structures, or RPBE those of Fe, Co and Ni, and the other methods are single points. This kind of calculation narrowly missed its check against measurements. r²SCAN gave 9 of 13 bindings within a factor of 1.5 (median error 18%), while H in Al, N in Fe, O in Ta and Ag in Al were 36 to 70% too weak. Differences between like cases had 13 of 16 signs right, but a median error of 53%, where 50% was allowed. That covers only the hosts Al, Fe, Ni, Cu, Ag, Ta and W."], "members": [{"member": "1/2⟨110⟩ 60° dislocation", "PBEsol": 0.09, "r²SCAN": 0.08, "RPBE": 0.01}, {"member": "1/2⟨110⟩ edge dislocation", "PBEsol": 0.11, "r²SCAN": 0.11, "RPBE": 0.02}], "agreement": {"margin": 0.03, "all methods": {"on_each_member's_sign": {"agree": 0, "disagree": 0, "too_close_to_tell": 2}, "on_each_pair's_order": {"agree": 0, "disagree": 0, "too_close_to_tell": 1}}, "r²SCAN against PBEsol": {"on_each_member's_sign": {"agree": 2, "disagree": 0}, "on_each_pair's_order": {"agree": 0, "disagree": 0, "too_close_to_tell": 1}, "mean_difference": -0.005, "mean_absolute_difference_as_percent_of_the_mean_size": 5.0, "mean_absolute_difference_in_changes_between_members_as_percent_of_their_mean_size": null}, "RPBE against PBEsol": {"on_each_member's_sign": {"agree": 0, "disagree": 0, "too_close_to_tell": 2}, "on_each_pair's_order": {"agree": 0, "disagree": 0, "too_close_to_tell": 1}, "mean_difference": -0.085, "mean_absolute_difference_as_percent_of_the_mean_size": 85.0, "mean_absolute_difference_in_changes_between_members_as_percent_of_their_mean_size": null}}}]}